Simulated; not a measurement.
{"formula": "GdLuV2O8", "space_group": "I-4m2", "property": "effective masses", "method": {"name": "r²SCAN without spin–orbit coupling or phonons, as the bare bands' conductivity masses, averaged over each edge's carriers at 300 K", "program": "The DFT code and BoltzTraP2 26.3.1", "known_error": "We have no test on magnets or on bands as narrow as its holes', whose masses depend strongly on the functional, and whose real carriers often hop as small polarons."}, "notes": ["A carrier's mass is the harmonic mean over directions.", "The distance to the next band is the least at one k-point, among the states within 0.1 eV of the edge.", "A density-of-states mass is that of one band with both spins which would hold as many carriers.", "Spin–orbit coupling on its heavy atoms can change the masses markedly.", "r²SCAN puts lutetium's filled 4f level too high, so it may form the valence top here or mix into it, where a real crystal's doesn't.", "The moments are held in their order, which a real crystal may have lost at 300 K. Another order, even of nearly the same energy, can halve or double a heavy mass.", "The remaining notes are on the crystal's structure and ground state.", "In a wide-gap oxide of Ti, V, Nb, Ta, Mo or W, the gap in r²SCAN is typically 0 to 15% below the measured edge of absorption, by our tests.", "r²SCAN can choose the wrong magnetic order, or give one to a crystal that really has none."], "caution": "The crystal's structure or ground state is in some doubt; see the notes after the results.", "values": {"electron_mass_mₑ": 1.2, "electron_masses_by_direction_mₑ": {"in the ab plane": 1.4, "along c": 0.99}, "electron_density_of_states_mass_mₑ": 0.79, "effective_density_of_conduction_states_at_300_K_per_cm3": 1.8e+19, "conduction_bottom_at": "Γ", "distance_to_the_next_conduction_band_of_its_spin_eV": 0.57, "distance_to_the_conduction_bottom_of_the_other_spin_eV": 0.06, "hole_mass_mₑ": 5.2, "hole_masses_by_direction_mₑ": {"in the ab plane": 4.5, "along c": 8.0}, "hole_density_of_states_mass_mₑ": 6.9, "effective_density_of_valence_states_at_300_K_per_cm3": 4.6e+20, "valence_top_at": "Γ", "distance_to_the_next_valence_band_of_its_spin_eV": 0.0, "distance_to_the_valence_top_of_the_other_spin_eV": 0.01}, "structure": {"cell": {"a": 7.116, "c": 6.276}, "sites": [["Gd", "2a", 0, 0, 0], ["Lu", "2c", 0, 0.5, 0.25], ["V", "2b", 0, 0, 0.5], ["V", "2d", 0, 0.5, 0.75], ["O", "8i", 0.1873, 0, 0.6705], ["O", "8i", 0.3182, 0, 0.0732]], "relaxed_in": "r²SCAN", "starting_structure": "a guess, made by putting other elements into another crystal's structure, and relaxing or resizing it with learned potentials"}, "ground_state": {"method": "r²SCAN", "program": "dft", "energy_above_hull_meV_per_atom": 6, "magnetic_order": "ferromagnetic", "kind_of_order_is_decided_in_this_method": false}, "notes_on_the_results": {"notes": ["The remaining notes are on the crystal's structure and ground state.", "The magnetic order is undecided, since the lowest states are too close to rank with confidence."]}, "run_times": {"this_property": ["r²SCAN single point with band energies, 5 runs (12 atoms, 256 k-points, spin-polarised): from 27 s (bands at 40 k-points) to 68 s (bands at 320 k-points) on 16 vCPUs (Intel Xeon), summing to 3.6 min.", "BoltzTraP2, band interpolation and Boltzmann transport (12 atoms, 14 bands, 492 irreducible k-points): 12 s on 4 vCPUs (AMD EPYC).", "Together these used 58 vCPU-minutes."]}}